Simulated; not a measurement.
{"property": "segregation of a dopant, solute or vacancy to a planar fault", "host": "SiC", "host_structure": "zinc-blende", "fault": "intrinsic stacking fault on (1 1 1)", "guest": "Ge on a site of C, neutral", "series": ["Guests on sites of C at the intrinsic stacking fault on (1 1 1) in zinc-blende SiC"], "definition": "A segregation energy is that of the cell with the guest at a site, less that with it at the reference, 12.9 Å from the fault's middle. A negative one means that the fault binds the guest. The record is for this charge alone, which needn't be the stable one.", "method": "r²SCAN in VASP 6.6.1, with plane waves and PAW, in a fixed periodic cell of 264 sites, in which the faults lie 28 Å apart and the guest 10.7 Å from its images. The learned potential PET-MAD, which knows no charge, relaxed 24 starts, with the guest or its neighbours pushed off each site. r²SCAN relaxed every atom, from each ideal site, shaken and without symmetry. It took the PAW files C, Si and Ge_d, and our own optimiser moved the atoms. Any Bader charges are critic2's, on VASP's grid, and any moments are within the PAW spheres. The plane waves had a cutoff of 500 eV, with Gaussian smearing of 0.01 eV, and energies are taken to zero width. The k-mesh was 2×2×1, shifted off Γ. Each final structure was run with and without spin, unless it had closed shells and a gap of over 0.4 eV, and the lower state kept. HSE06 and PBEsol repeated the main sites as single points on r²SCAN's structures, at 500 and 500 eV. The structures were scaled by 1.001 for PBEsol, which brings the pure host to that functional's own volume. HSE06 began from r²SCAN's spin, at the one k-point (¼, ¼, ¼) and with a coarser grid for the orbitals, and its energies add r²SCAN's change from those to its own mesh and grid. There is no spin–orbit coupling, and no vibration or temperature. Neighbours are listed out to 2.30 Å, or to 1.22 times the nearest one's distance if that is more. The clean fault's and the perfect crystal's values are from smaller cells, with their own meshes and cutoffs.", "known_errors": "No segregation energy has been checked against a measurement. Wider or longer cells moved ten guests' energies by 0.003 eV (3%) on average, and at most by 0.019. A search with about three times the starts, and harder shakes, changed one of 32 cases drawn at random by over 0.01 eV: an interstitial H, by 0.08. None of those guests had a lone pair. Any checks and tests that are quoted were made in another program, our DFT code, on like cells. On 33 cases in semiconductors, the two programs' segregation energies differed on average by 0.005 eV (2%) in r²SCAN and 0.004 (2%) in HSE06, and at most by 0.04 of 1.5 eV.", "segregation_energy_on_the_site_nearest_the_fault's_middle_eV": {"r2SCAN": -0.035, "HSE06": -0.025, "PBEsol": -0.039}, "agreement": "The methods agree on the sign. They span 0.014, or 42% of their mean size.", "sites": [{"height_ang": -0.32, "segregation_energy_eV": {"r2SCAN": -0.035, "HSE06": -0.025, "PBEsol": -0.039}, "r2SCAN": {"without_the_guest": {"stacking": "hexagonal", "neighbours_ang": "3 Si at 1.886, 1 Si at 1.891"}, "neighbours_ang": "3 Si at 2.164, 1 Si at 2.172", "move_off_the_site_ang": 0.01, "bader_charge_e": -1.9, "gap_on_a_mesh_that_misses_the_band_edges_eV": 1.76}}, {"height_ang": 2.21, "segregation_energy_eV": {"r2SCAN": -0.019, "HSE06": -0.015, "PBEsol": -0.024}, "r2SCAN": {"without_the_guest": {"stacking": "hexagonal", "neighbours_ang": "3 Si at 1.885, 1 Si at 1.891"}, "neighbours_ang": "3 Si at 2.160, 1 Si at 2.177", "move_off_the_site_ang": 0.0, "bader_charge_e": -1.9, "gap_on_a_mesh_that_misses_the_band_edges_eV": 1.7}}, {"height_ang": -2.84, "segregation_energy_eV": {"r2SCAN": -0.017}, "r2SCAN": {"without_the_guest": {"stacking": "cubic", "neighbours_ang": "4 Si at 1.887"}, "neighbours_ang": "4 Si at 2.163", "move_off_the_site_ang": 0.02, "bader_charge_e": -1.9, "gap_on_a_mesh_that_misses_the_band_edges_eV": 1.83}}, {"height_ang": 4.72, "segregation_energy_eV": {"r2SCAN": 0.003}, "r2SCAN": {"without_the_guest": {"stacking": "cubic", "neighbours_ang": "4 Si at 1.885"}, "neighbours_ang": "3 Si at 2.161, 1 Si at 2.166", "move_off_the_site_ang": 0.01, "bader_charge_e": -1.9, "gap_on_a_mesh_that_misses_the_band_edges_eV": 1.7}}, {"height_ang": 12.26, "segregation_energy_eV": {"r2SCAN": 0.0}, "r2SCAN": {"without_the_guest": {"stacking": "cubic", "neighbours_ang": "4 Si at 1.885"}, "neighbours_ang": "3 Si at 2.161, 1 Si at 2.166", "move_off_the_site_ang": 0.0, "bader_charge_e": -1.9, "gap_on_a_mesh_that_misses_the_band_edges_eV": 1.74}}, {"height_ang": -12.89, "role": "the reference", "stands_at_eV": 0.0, "r2SCAN": {"without_the_guest": {"stacking": "cubic", "neighbours_ang": "4 Si at 1.885"}, "neighbours_ang": "3 Si at 2.161, 1 Si at 2.166", "move_off_the_site_ang": 0.0, "bader_charge_e": -1.9, "gap_on_a_mesh_that_misses_the_band_edges_eV": 1.76}}], "change_in_the_fault's_energy_for_each_percent_of_those_sites_mJ_per_m2": {"about": "It's an estimate for dilute guests spread at random, with no segregation. One part sums the energies on the 4 atomic planes of C nearest the fault, and is uncertain by about 0.4, from the reference alone. The other is from the fault's own stress, as each per cent changes the lattice by +0.268%, taken as alike along all axes.", "r2SCAN": 1.7, "its_parts": {"from_the_sites": -1.3, "from_the_lattice": 3.0}}, "relaxation_volume_at_the_reference_from_the_cell's_pressure_r2SCAN_ang3": 16.6, "clean_fault_r2SCAN": {"energy_mJ_per_m2": 17.3, "expansion_along_the_normal_ang": 0.017, "volume_for_each_site_ang3": 10.32}, "perfect_crystal_r2SCAN": {"space_group": "F-43m (216)", "unstrained_cell_to_which_the_indices_refer": {"a_ang": 4.354, "b_ang": 4.354, "c_ang": 4.354, "alpha": 90.0, "beta": 90.0, "gamma": 90.0}, "bulk_modulus_at_fixed_shape_and_sites_GPa": 228, "unstrained_gap_on_its_own_denser_mesh_eV": 1.73}, "structures_r2SCAN": {"about": "The atoms are those nearest the guest, in Å from it, with z along the fault's normal.", "cell_ang": [[9.236, -5.333, 0.0], [0.0, 10.665, 0.0], [0.0, 0.0, 27.668]], "at_a_height_of_-0.32_ang": ["Ge 0.000 0.000 0.000", "Si 1.760 1.016 0.743", "Si -0.001 -2.032 0.743", "Si -1.760 1.016 0.743", "Si -0.001 0.000 -2.172", "C 1.584 2.728 0.014", "C 3.154 0.009 0.014", "C -1.570 -2.736 0.014", "C 1.569 -2.736 0.014", "Si -0.001 0.000 3.155", "C -3.155 0.009 0.014", "C -1.585 2.727 0.014", "C 1.578 0.912 -2.594", "C -0.001 -1.823 -2.594", "C -1.580 0.912 -2.595", "C 1.581 0.914 2.607", "C -0.001 -1.826 2.607", "C -1.582 0.914 2.607"], "at_the_reference": ["Ge 0.000 0.000 0.000", "Si -1.762 -1.017 0.729", "Si 1.762 -1.017 0.729", "Si 0.000 2.034 0.729", "Si 0.000 0.000 -2.166", "C -3.155 -0.003 0.005", "C -1.575 2.734 0.005", "C 1.576 2.734 0.005", "C 3.156 -0.003 0.005", "C -1.580 -2.732 0.004", "C 1.581 -2.731 0.005", "C -1.579 0.912 -2.587", "C 1.580 0.912 -2.587", "C 0.000 -1.824 -2.587", "C -1.581 -0.913 2.593", "C 1.582 -0.913 2.593", "C 0.001 1.826 2.593"]}, "run_times": ["r²SCAN relaxation of the perfect crystal, in VASP (2 atoms): 102 s on 16 vCPUs (AMD EPYC).", "r²SCAN relaxation of a fault, with single points of it and of the perfect crystal, in VASP (22 atoms): 481 s on 32 vCPUs (AMD EPYC).", "a search of a guest's sites and forms on the learned potential PET-MAD (264 atoms): 290 s on 16 vCPUs (AMD EPYC).", "r²SCAN runs of the wide cell without a guest, in VASP, 2 runs (264 atoms): 1,116 to 3,918 s each on 32 vCPUs (AMD EPYC, Intel Xeon).", "r²SCAN relaxation and single point of a guest at one site, in VASP, 6 runs (264 atoms): 3,427 to 5,477 s each on 32 vCPUs (AMD EPYC).", "HSE06 single points on r²SCAN's structures, in VASP, 3 runs (264 atoms): 2,487 to 2,824 s each on 32 vCPUs (AMD EPYC).", "PBEsol search for the perfect crystal's volume, in VASP (2 atoms): 15 s on 16 vCPUs (AMD EPYC).", "PBEsol single points on r²SCAN's structures, in VASP, 3 runs (264 atoms): 322 to 477 s each on 32 vCPUs (AMD EPYC)."]}